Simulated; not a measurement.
{"series": "Pairs of Al on a site of Si with a defect on a site of Si in 3C-SiC, at the charge 0", "what_changes": "the partner", "about": "These values are gathered from the members' own records, and the series may have further members that aren't given here. A pair of members is compared in the methods that have both. The methods disagree on it if two put it in opposite orders, each by more than any stated margin, and it's otherwise too close to tell if one is within that margin. Signs are counted likewise. A percentage is null where the mean size is within the margin. Agreement between methods doesn't show that they're right.", "quantities": [{"quantity": "the relaxation volume, in Å³", "methods_and_checks": ["Plane-wave PAW DFT, from supercells' stresses, with each method on its own lattice. Against measurements, and as a share of their mean size, HSE06 missed the volumes of 12 dopants in Si, Ge, GaAs and diamond by 20% on average, the pressure shifts of 16 levels in Si, Ge, GaAs and InP by 19%, and the traceless dipoles of 6 defects in Si and diamond by 26%, with every clear sign right. Most of those levels' shifts are largely the band's own. No other host was checked, and so no oxide or nitride."], "members": [{"member": "Al on a site of Si", "HSE06": 7.3, "DD-r²SCAN": 7.3, "HSEsol": 7.2}, {"member": "B on a site of Si", "HSE06": -1.3, "DD-r²SCAN": -1.1, "r²SCAN": -1.6}, {"member": "C on a site of Si", "HSE06": -6.2, "DD-r²SCAN": -5.9, "r²SCAN": -6.1}, {"member": "P on a site of Si", "HSE06": 0.9, "DD-r²SCAN": 0.9, "r²SCAN": 0.9}], "agreement": {"margin": 0.7, "all methods": {"on_each_member's_sign": {"agree": 4, "disagree": 0}, "on_each_pair's_order": {"agree": 6, "disagree": 0}}, "DD-r²SCAN against HSE06": {"on_each_member's_sign": {"agree": 4, "disagree": 0}, "on_each_pair's_order": {"agree": 6, "disagree": 0}, "mean_difference": 0.125, "mean_absolute_difference_as_percent_of_the_mean_size": 3.2, "mean_absolute_difference_in_changes_between_members_as_percent_of_their_mean_size": 2.6}, "r²SCAN against HSE06": {"on_each_member's_sign": {"agree": 3, "disagree": 0}, "on_each_pair's_order": {"agree": 3, "disagree": 0}, "mean_difference": -0.0667, "mean_absolute_difference_as_percent_of_the_mean_size": 4.8, "mean_absolute_difference_in_changes_between_members_as_percent_of_their_mean_size": 5.6}}}]}